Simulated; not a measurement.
{"reaction": "Zr(N(CH3)2)4 + Al(CH3)3 → Zr(N(CH3)2)3(CH3) + Al(N(CH3)2)(CH3)2", "what": "Exchange of ligands in the gas: N(CH3)2 on Zr changes places with CH3 on the Al of Al(CH3)3.", "about": "One reaction of two uncharged molecules in the gas. The first is a precursor for atomic layer or chemical vapour deposition, a fragment of one or the product of its earlier exchanges, and the other a co-reactant, etchant, by-product or radical that it may meet. Such reactions run where doses overlap, and are only analogues of those on a surface. The reaction was listed by rule, so the same pair may react faster in another way, and its molecules may never have been made. Each is taken as a monomer, though some, such as BH3 and many of Al's, dimerise. Formulas show which atoms are joined, and no multiple bonds.", "method": {"program": "PySCF 2.15.1, in Gaussian basis sets with density fitting. Elements beyond Kr have scalar-relativistic core potentials, and lighter ones no relativity.", "search": "The learned potential OrbMol-v2 searched each molecule's shapes, conformers and spins. It sought the path from random guesses with the bonds half made, and by drawing the free molecules together, and followed each saddle down on both sides. Isomers of one complex are taken to interconvert freely.", "structures": "The lowest few forms of each molecule and the lowest path's saddles were relaxed in ωB97X-D3(BJ), in def2-TZVP with def2-SVP on C and H. So were that path's intermediates, and the reactants' complex and the deepest one where the potential binds them by over 34 kJ/mol, in one whole spin. That functional also gave the harmonic vibrations (by finite differences), the dipoles, the Mayer bond orders and the Hirshfeld charges, whose free atoms are spherical, spin-restricted Hartree–Fock ones.", "energies": "Single points on those structures in def2-TZVPD, with no counterpoise correction. ωB97M-V is the main method, and each molecule has the spin that is lowest in it. Open shells are unrestricted, and so is a singlet saddle, pair's complex or molecule with a partly filled d shell, where ωB97X-D3(BJ) finds that lower. Those states were tested for stability only in that functional, from which the others start. The d⁰ molecules of Cr, Ru and Os were tested too, unless a doubt says otherwise, but are taken as open shells only where all four functionals prefer that by 8 kJ/mol or more, since exact exchange favours it. Other singlet molecules are restricted and untested. r²SCAN has no exact exchange, and usually puts barriers too low. Spin–orbit coupling is left out, but for the levels of free O, OH and halogen atoms, which are from separate first-order PBE0 runs in our DFT code.", "thermal_terms": "Ideal gases at 1 bar, of rigid rotors with unscaled harmonic vibrations, each in one conformer. The entropy of modes under about 100 cm⁻¹ is damped by Grimme's formula. All the methods share these terms.", "rates": "Transition-state theory from the free reactants over each saddle, with Eckart's tunnelling. That is in series with their meeting, as hard spheres 5 Å across, and with the products' parting, by detailed balance with such a meeting (or for a single product, with its falling apart at kT/h). They're forward rates, in the limit of high pressure, with any complex in a steady state. An error of 10 kJ/mol changes one eightfold at 300 °C. The shared entropies' error can be tenfold too, and isn't in the spread."}, "known_errors": ["Against measurements on small molecules, ωB97M-V missed three of our five marks. Its reaction enthalpies are off by 7 kJ/mol on average (8%) in 27 cases with no transition metal, which passed, and by 20 (24%) in 14 with one, which missed. Its 16 rates of abstraction are off threefold on average, which passed. Its 12 other rates are off twentyfold, and their changes between like cases by 106%, which missed. The worst are its only two of transition metals: Ti(NMe2)4 with NH3 is ten million times too slow, for no known reason, and Fe(CO)4 with H2, which changes spin, 20,000 times too fast. Its 20 activation energies are off by 7 kJ/mol (42%), which missed. In that order CCSD(T), which lacks that Ti case, is off by 6%, 16%, elevenfold, eightfold and 21%. Four more cases have no calculated rate. Nearly all the rates are of silanes and germanes, and none is of Mo, W, Ru, Rh or Ir, nor of an exchange between centres, a silylation, an addition to an oxo or a transfer of O.", "In 47 random cases with a rate, most of them small, a separate search from other random starts gave one over ten times higher in 1 (2%), by 300,000 times, and over ten times lower in 2.", "DFT refines only the potential's lowest saddle for a stage, unless that fails. "], "molecules": {"Zr(N(CH3)2)4": {"spin": "singlet", "reacting_bonds": ["Zr–N 2.05 Å, order 0.90"], "charges_e": ["Zr +0.67"], "dipole_D": 0.02, "symmetry_number": 2}, "Al(CH3)3": {"spin": "singlet", "reacting_bonds": ["Al–C 1.96 Å, order 1.05"], "dipole_D": 0.01, "symmetry_number": 6}, "Zr(N(CH3)2)3(CH3)": {"spin": "singlet", "reacting_bonds": ["Zr–C 2.26 Å, order 1.03"], "charges_e": ["Zr +0.65"], "dipole_D": 1.41, "symmetry_number": 3}, "Al(N(CH3)2)(CH3)2": {"spin": "singlet", "reacting_bonds": ["Al–N 1.78 Å, order 1.14"], "charges_e": ["Al +0.57"], "dipole_D": 0.17, "symmetry_number": 2}}, "reaction_enthalpy_at_298_K_kJ_mol": {"ωB97M-V": 3.7, "PW6B95-D3(BJ)": 4.3, "PBE0-D3(BJ)": 8.0, "r²SCAN-D4": 5.2, "range": "4.3 kJ/mol, of values near zero", "signs": "agree"}, "of_which_zero_point_kJ_mol": 4.4, "reaction_entropy_at_298_K_J_mol_K": -7.6, "ωB97M-V_reaction_free_energy_at_1_bar_kJ_mol": {"100 °C": 5.6, "200 °C": 4.9, "300 °C": 4.0, "400 °C": 3.0}, "paths": [{"whole_spin": "singlet", "tries": 91, "path": "The lowest found. A lower one may exist.", "stages": [{"no_barrier": "On the potential the free products can fall together into the reactants' complex with no barrier. ωB97X-D3(BJ) single points at 26 places on that approach, from +8 to -161 kJ/mol over those molecules in their lowest spins, show none over 4 kJ/mol, though one between two of them wouldn't show, and that functional and basis tend to bind more than ωB97M-V does."}], "lowest_complexes_found": [{"what": "the products' complex", "enthalpy_over_the_free_reactants_at_298_K_kJ_mol": {"ωB97M-V": -157.1, "PW6B95-D3(BJ)": -152.2, "PBE0-D3(BJ)": -146.5, "r²SCAN-D4": -145.1, "range": "12.0 kJ/mol, 8% of their mean size", "signs": "agree"}, "entropy_at_298_K_J_mol_K": -238.0, "parting": ["Zr–N 2.41 Å, order 0.35", "Al–C 4.14 Å, order 0.00"], "forming": ["Zr–C 2.25 Å, order 1.14", "Al–N 1.92 Å, order 0.62"], "other_bonds_between_the_two": ["N–Al 1.95 Å, order 0.54"], "charge_on_the_first_reactants_atoms_e": 0.24}, {"what": "the reactants' complex", "enthalpy_over_the_free_reactants_at_298_K_kJ_mol": {"ωB97M-V": -128.0, "PW6B95-D3(BJ)": -137.1, "PBE0-D3(BJ)": -120.2, "r²SCAN-D4": -119.3, "range": "17.8 kJ/mol, 14% of their mean size", "signs": "agree"}, "entropy_at_298_K_J_mol_K": -233.3, "parting": ["Zr–N 2.30 Å, order 0.46", "Al–C 2.01 Å, order 0.96"], "forming": ["Zr–C 2.87 Å, order 0.20", "Al–N 1.93 Å, order 0.53"], "other_bonds_between_the_two": ["Zr–Al 2.85 Å, order 0.13", "Zr–C 2.87 Å, order 0.20"], "charge_on_the_first_reactants_atoms_e": 0.1}]}], "rates": {"no_saddle": "The methods enter only by the reaction's free energy, so their agreement says nothing of the rate's error.", "°C": [100, 200, 300, 400], "log10_rate_constant_cm3_per_molecule_and_s": {"ωB97M-V": [-10.4, -10.2, -10.0, -9.9], "PW6B95-D3(BJ)": [-10.5, -10.2, -10.0, -9.9], "PBE0-D3(BJ)": [-11.0, -10.6, -10.3, -10.1], "r²SCAN-D4": [-10.6, -10.3, -10.1, -10.0], "range": [0.6, 0.4, 0.3, 0.2]}, "ωB97M-V_log10_chance_per_collision": [-0.9, -0.7, -0.6, -0.5], "ωB97M-V_limited_at_300_°C_by": "the products' parting, so this is only a ceiling, and the need to line up can make the real rate far lower"}, "doubts": ["Some of these results are doubtful; see the notes after them."], "notes_on_the_results": {"doubts": ["At 100 °C and 1 bar a complex's free energy in ωB97M-V is 70 kJ/mol under both the free reactants' and the products'. So once collisions have cooled it the pair can be held there, and the products may come far more slowly than this rate, which counts only free reactants."]}, "run_times": ["search over shapes, conformers and spins, with the learned potential OrbMol-v2, 2 runs (32 to 37 atoms): 174 to 177 s each on 16 vCPUs (AMD EPYC).", "ωB97X-D3(BJ) relaxations and vibrations, and single points in four functionals, in PySCF, 2 runs (32 to 37 atoms): 2,422 to 5,723 s each on 16 vCPUs (AMD EPYC, Intel Xeon).", "search over shapes, conformers and spins, with the learned potential OrbMol-v2, 2 runs (13 to 18 atoms): 26 to 38 s each on 4 vCPUs (AMD EPYC).", "ωB97X-D3(BJ) relaxations and vibrations, and single points in four functionals, in PySCF (13 atoms): 320 s on 4 vCPUs (AMD EPYC).", "ωB97X-D3(BJ) relaxations and vibrations, and single points in four functionals, in PySCF (18 atoms): 494 s on 8 vCPUs (Intel Xeon).", "search for a reaction's path, with the learned potential OrbMol-v2 (50 atoms): 2,046 s on 16 vCPUs (Intel Xeon).", "ωB97X-D3(BJ) single points along a path, in PySCF (50 atoms): 2,198 s on 32 vCPUs (Intel Xeon).", "ωB97X-D3(BJ) relaxation of a complex, its vibrations, and single points in four functionals, in PySCF, 2 runs (50 atoms): 12,895 to 17,380 s each on 32 vCPUs (Intel Xeon)."]}